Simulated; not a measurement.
{"property": "how strain changes a point defect's energies", "host": "wurtzite AlN", "formula": "AlN", "defect": "Be on a site of Al paired with S on a site of N", "symbol": "Be_Al–S_N", "method": "Plane-wave PAW DFT, in a supercell of 300 sites with one k-point at Γ, Gaussian smearing of 0.01 eV and no symmetry, at 0 K and without vibrations, dispersion or spin–orbit coupling. Each charge starts from its own lowest site, structure and spin, which a search of many sites, rebonded shapes and random moves had found in r²SCAN and HSE06, without strain and with an older build. HSE06 relaxed the atoms to 0.005 eV/Å without strain, and to 0.01 at each strain of the series. DD-r²SCAN and r²SCAN each moved the atoms again, without strain. Each method has its own lattice and elastic constants, and its cutoff's middle is 510 eV in HSE06, 570 eV in DD-r²SCAN and 570 eV in r²SCAN. DD-r²SCAN is a dielectric-dependent global hybrid on r²SCAN, whose 23.6% of exact exchange is the inverse of r²SCAN's optical permittivity. G₀W₀ gives only the slope of the host's gap, on r²SCAN's orbitals and lattice and among 6×6×2 k-points, and warned that its gap or screening isn't converged. Each relaxed cell was searched for lower electronic states, with an open shell's net spin held. A strained one starts from the unstrained structure and magnetic order, so another form may come lower under strain. Dipoles come from the stress less the perfect supercell's, averaged over the defect's own symmetry. Charged formation energies have Kumagai and Oba's correction, with r²SCAN's static permittivity and its slope in the strain. Their dipoles take the band edge's own slope, in place of the program's estimated offset.", "known_error": "Against measurements, and as a share of their mean size, HSE06 missed the volumes of 12 dopants in Si, Ge, GaAs and diamond by 20% on average, the pressure shifts of 16 levels in Si, Ge, GaAs and InP by 19%, and the traceless dipoles of 6 defects in Si and diamond by 26%, with every clear sign right. Most of those levels' shifts are largely the band's own. No other host was checked, and so no oxide or nitride.", "definitions": "Strain and stress are positive in tension. The conventional cell's a lies along x and its b in the plane of x and y, and tensors are listed as xx, yy, zz, yz, xz and xy. The elastic dipole is minus the formation energy's slope in the strain, with the atoms' chemical potentials fixed. The relaxation volume is that energy's slope in the pressure, where 1 Å³ is 6.24 meV/GPa. It's the crystal's change of volume at a fixed number of sites. An atom's listed neighbours are only its nearest, and may leave out bonds that are over about a tenth longer. A charged defect's values depend on where its electrons go, and have the Fermi level tied to the valence band's top unless they name the conduction band. Where a strain splits either edge, dipoles and slopes take its mean, while the series takes the highest valence state and the lowest conduction one. Under biaxial strain the crystal is a film on the named plane with a free face, and under uniaxial stress a bar along the named direction with free sides, both by linear elasticity. Slopes are for the printed orientation under each equivalent plane or direction. The series takes at each sign the one that lowers the energy most, as if the defect could turn. Each charge is oriented and turned by itself, so the difference of two charges' printed slopes needn't be a level's. The values hold only for the printed form and its copies under the host's symmetry. Any form on an unlike site or along an unlike bond (basal instead of along c, or the reverse) wasn't strained, though it can lie close in energy and have slopes of the other sign.", "notes": [], "host_crystal": {"space_group": "P6_3mc", "a_b_c_Å": {"HSE06": [3.105, 3.105, 4.968], "DD-r²SCAN": [3.094, 3.094, 4.951], "r²SCAN": [3.107, 3.107, 4.979]}, "volume_per_atom_Å3": {"HSE06": 10.37, "DD-r²SCAN": 10.26, "r²SCAN": 10.41}, "bulk_modulus_GPa": {"HSE06": 212, "DD-r²SCAN": 220, "r²SCAN": 210}, "elastic_constants_in_HSE06_GPa": {"C11": 406, "C12": 140, "C13": 110, "C33": 381, "C44": 123, "C66": 133}, "band_gap_eV": {"HSE06": 5.62, "DD-r²SCAN": 6.79, "r²SCAN": 4.91}, "gap_under_pressure_meV_per_GPa": {"HSE06": 43.7, "DD-r²SCAN": 43.8, "r²SCAN": 42.1, "G₀W₀": 47.5}, "dipole_to_add_per_unit_charge_for_the_conduction_band_in_HSE06_eV": [12.2, 12.2, 4.4, 0.0, 0.0, 0.0]}, "states": [{"charge": 1, "net_spin_μB": 1, "structure_in_HSE06": {"point_group_within_0.04_Å": "m", "in_words": "One S has 1 Be at 2.04 Å and 3 Al at 2.22 to 2.29 Å, and lies 0.17 Å from a site of N, which in the perfect crystal has 4 neighbours at a mean 1.89 Å. One Be has 2 N at 1.63 Å and 1 S at 2.04 Å, and lies 0.51 Å from a site of Al, which in the perfect crystal has 4 neighbours at a mean 1.89 Å. The host's other largest moves are Al by 0.32 Å. The largest moments, in μB, are 0.64 on N.", "nearest_atoms_Å": ["Be 0.00 -1.01 0.09", "S 0.00 1.01 -0.09", "N 1.51 -1.56 -0.17", "N -1.51 -1.56 -0.17", "Al 1.78 2.19 0.52", "Al -1.78 2.19 0.52", "Al 0.00 1.16 -2.38", "N 0.00 -0.61 2.54"]}, "Bader_charges_and_volumes_in_HSE06": "S -1.68 e and 23.3 Å³; Be +1.70 e and 1.7 Å³; the perfect host's Al +2.48 e and 3.7 Å³; the perfect host's N -2.48 e and 17.0 Å³", "elastic_dipole_eV": {"HSE06": [7.9, 11.4, 17.6, 2.3, 0.0, 0.0], "DD-r²SCAN": [8.5, 12.1, 18.9, 2.5, 0.0, 0.0], "r²SCAN": [8.1, 11.5, 16.9, 2.1, 0.0, 0.0]}, "relaxation_volume_Å3": {"HSE06": 9.6, "DD-r²SCAN": 9.9, "r²SCAN": 9.5}, "relaxation_volume_with_the_Fermi_level_at_the_conduction_band_Å3": {"HSE06": 16.6, "DD-r²SCAN": 16.9, "r²SCAN": 16.2}, "slopes_of_the_formation_energy": {"meV_per_%_of_biaxial_strain": {"(0 0 1)": {"HSE06": -92, "DD-r²SCAN": -100, "r²SCAN": -102}}, "meV_per_%_of_strain_under_uniaxial_stress": {"[1 0 0]": {"HSE06": -10, "DD-r²SCAN": -12, "r²SCAN": -15}, "[1 1 0], [0 1 0]": {"HSE06": -44, "DD-r²SCAN": -47, "r²SCAN": -47}}}}, {"charge": 0, "net_spin_μB": 0, "structure_in_HSE06": {"point_group_within_0.1_Å": "m", "in_words": "One S has 1 Be at 2.11 Å and 3 Al at 2.20 to 2.24 Å, and lies on a site of N, which in the perfect crystal has 4 neighbours at a mean 1.89 Å. One Be has 3 N at 1.76 Å and 1 S at 2.11 Å, and lies 0.35 Å from a site of Al, which in the perfect crystal has 4 neighbours at a mean 1.89 Å. The host's other largest moves are Al by 0.34 Å.", "nearest_atoms_Å": ["Be 0.00 -0.99 0.36", "S 0.00 0.99 -0.36", "N 0.00 -0.71 2.10", "N 1.51 -1.59 -0.33", "N -1.51 -1.59 -0.33", "Al 1.75 2.13 0.31", "Al -1.75 2.13 0.31", "Al 0.00 1.12 -2.60"]}, "Bader_charges_and_volumes_in_HSE06": "S -1.70 e and 22.8 Å³; Be +1.71 e and 1.6 Å³", "elastic_dipole_eV": {"HSE06": [7.8, 10.6, 8.2, -1.0, 0.0, 0.0], "DD-r²SCAN": [8.5, 11.2, 8.8, -1.0, 0.0, 0.0], "r²SCAN": [8.1, 10.7, 8.3, -1.0, 0.0, 0.0]}, "relaxation_volume_Å3": {"HSE06": 6.7, "DD-r²SCAN": 6.9, "r²SCAN": 6.9}, "slopes_of_the_formation_energy": {"meV_per_%_of_biaxial_strain": {"(0 0 1)": {"HSE06": -137, "DD-r²SCAN": -148, "r²SCAN": -142}}, "meV_per_%_of_strain_under_uniaxial_stress": {"[1 0 0]": {"HSE06": -31, "DD-r²SCAN": -35, "r²SCAN": -34}, "[1 1 0], [0 1 0]": {"HSE06": -57, "DD-r²SCAN": -61, "r²SCAN": -59}}}}], "levels": [{"transition": "(+1/0)", "notes": ["In r²SCAN it lies outside the gap."], "above_the_valence_band_eV": {"HSE06": 0.3, "DD-r²SCAN": 0.83, "r²SCAN": -0.14}, "growth_of_its_distance_from_the_valence_band_meV_per_GPa": {"HSE06": -18, "DD-r²SCAN": -19, "r²SCAN": -16}, "growth_of_its_distance_from_the_conduction_band_meV_per_GPa": {"HSE06": 62, "DD-r²SCAN": 62, "r²SCAN": 58}}], "agreement_of_the_methods": "Each of the defect's volumes and slopes has 3 methods. Of the 11 that aren't close to zero, they agree on every sign, and their range is a median 7% of the largest size. They agree on the order of the charges' volumes.", "series_in_HSE06": {"hydrostatic_pressure": {"volume_change_%": [-1.5, 0.0, 1.5], "pressure_GPa": [3.27, 0.0, -3.08], "band_gap_eV": [5.761, 5.623, 5.485], "charge_+1": {"change_in_formation_energy_meV": [189, 0, -191], "the_same_at_the_conduction_band_meV": [327, 0, -329], "mean_distance_from_S_to_its_1_nearest_Be_Å": [2.028, 2.039, 2.049], "mean_distance_from_Be_to_its_2_nearest_N_Å": [1.625, 1.63, 1.635]}, "charge_0": {"change_in_formation_energy_meV": [133, 0, -132], "mean_distance_from_S_to_its_1_nearest_Be_Å": [2.097, 2.111, 2.124], "mean_distance_from_Be_to_its_3_nearest_N_Å": [1.749, 1.761, 1.773]}, "(+1/0)_above_the_valence_band_eV": [0.243, 0.299, 0.358]}, "biaxial_strain_on_(0 0 1)": {"strain_%": [-2.0, -1.0, 0.0, 1.0, 2.0], "stress_GPa": [-10.51, -5.05, 0.0, 4.65, 8.92], "volume_change_per_unit_strain": 1.42, "band_gap_eV": [6.014, 5.84, 5.623, 5.405, 5.189], "rise_of_the_valence_top_beyond_its_mean_slope_meV": [28, -2, 0, -4, -15], "charge_+1": {"change_in_formation_energy_meV": [214, 90, 0, -95, -195], "the_same_at_the_conduction_band_meV": [606, 307, 0, -312, -628], "mean_distance_from_S_to_its_1_nearest_Be_Å": [2.001, 2.019, 2.039, 2.058, 2.079], "mean_distance_from_Be_to_its_2_nearest_N_Å": [1.606, 1.618, 1.63, 1.642, 1.654]}, "charge_0": {"change_in_formation_energy_meV": [269, 136, 0, -138, -278], "mean_distance_from_S_to_its_1_nearest_Be_Å": [2.073, 2.091, 2.111, 2.131, 2.152], "mean_distance_from_Be_to_its_3_nearest_N_Å": [1.744, 1.752, 1.761, 1.77, 1.779]}, "(+1/0)_above_the_valence_band_eV": [0.354, 0.345, 0.299, 0.256, 0.216]}, "uniaxial_stress_along_[1 0 0]_unless_another_is_named": {"strain_%": [-1.0, 0.0, 1.0], "stress_GPa": [-3.53, 0.0, 3.35], "volume_change_per_unit_strain": 0.51, "band_gap_eV": [5.698, 5.623, 5.544], "charge_+1": {"direction": ["[1 0 0]", null, "[1 1 0]"], "change_in_formation_energy_meV": [9, 0, -45], "the_same_at_the_conduction_band_meV": [84, 0, -124], "mean_distance_from_S_to_its_1_nearest_Be_Å": [2.036, 2.039, 2.048], "mean_distance_from_Be_to_its_2_nearest_N_Å": [1.621, 1.63, 1.632]}, "charge_0": {"direction": ["[1 0 0]", null, "[1 1 0]"], "change_in_formation_energy_meV": [30, 0, -58], "mean_distance_from_S_to_its_1_nearest_Be_Å": [2.11, 2.111, 2.122], "mean_distance_from_Be_to_its_3_nearest_N_Å": [1.755, 1.761, 1.762]}, "(+1/0)_above_the_valence_band_eV": [0.32, 0.299, 0.286]}}, "run_times": ["HSE06 relaxation and search for lower states of the perfect supercell, in the DFT code (300 atoms): 30 s on one H100.", "HSE06 relaxation and search for lower states, in the DFT code, 2 runs (300 atoms): 45 to 46 s each on one H100.", "HSE06 relaxations and searches for lower states under strain of the perfect supercell, in the DFT code, 4 runs (300 atoms): 50 to 97 s each on one H200.", "HSE06 relaxations and searches for lower states under strain, in the DFT code, 2 runs (300 atoms): 193 to 232 s each on one H100.", "DD-r²SCAN relaxation and search for lower states of the perfect supercell, in the DFT code (300 atoms): 43 s on one H200.", "DD-r²SCAN relaxation and search for lower states, in the DFT code, 2 runs (300 atoms): 42 to 53 s each on one H100.", "r²SCAN relaxation and search for lower states of the perfect supercell, in the DFT code (300 atoms): 66 s on 16 vCPUs (AMD EPYC).", "r²SCAN relaxation and search for lower states, in the DFT code, 2 runs (300 atoms): 134 to 232 s each on 16 vCPUs (AMD EPYC 9755)."]}